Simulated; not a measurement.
{"reaction": "Co(CH2CHCH2)(CO)2 + Si2H6 → Co(CH2CHCH2)(SiH3)2(CO)2", "what": "Oxidative addition in the gas: the metal inserts into the Si–SiH3 bond of Si2H6.", "abbreviations": {"CH2CHCH2": "allyl"}, "about": "One reaction of two uncharged molecules in the gas. The first is a precursor for atomic layer or chemical vapour deposition, a fragment of one or the product of its earlier exchanges, and the other a co-reactant, etchant, by-product or radical that it may meet. Such reactions run where doses overlap, and are only analogues of those on a surface. The reaction was listed by rule, so the same pair may react faster in another way, and its molecules may never have been made. Each is taken as a monomer, though some, such as BH3 and many of Al's, dimerise. Formulas show which atoms are joined, and no multiple bonds.", "method": {"program": "PySCF 2.15.1, in Gaussian basis sets with density fitting. Elements beyond Kr have scalar-relativistic core potentials, and lighter ones no relativity.", "search": "The learned potential OrbMol-v2 searched each molecule's shapes, conformers and spins. It sought the path from random guesses with the bonds half made, and by drawing the free molecules together, and followed each saddle down on both sides. Isomers of one complex are taken to interconvert freely.", "structures": "The lowest few forms of each molecule and the lowest path's saddles were relaxed in ωB97X-D3(BJ), in def2-TZVP with def2-SVP on C and H. So were that path's intermediates, and the reactants' complex and the deepest one where the potential binds them by over 34 kJ/mol, in one whole spin. That functional also gave the harmonic vibrations (by finite differences), the dipoles, the Mayer bond orders and the Hirshfeld charges, whose free atoms are spherical, spin-restricted Hartree–Fock ones.", "energies": "Single points on those structures in def2-TZVPD, with no counterpoise correction. ωB97M-V is the main method, and each molecule has the spin that is lowest in it. Open shells are unrestricted, and so is a singlet saddle, pair's complex or molecule with a partly filled d shell, where ωB97X-D3(BJ) finds that lower. Those states were tested for stability only in that functional, from which the others start. The d⁰ molecules of Cr, Ru and Os were tested too, unless a doubt says otherwise, but are taken as open shells only where all four functionals prefer that by 8 kJ/mol or more, since exact exchange favours it. Other singlet molecules are restricted and untested. r²SCAN has no exact exchange, and usually puts barriers too low. Spin–orbit coupling is left out, but for the levels of free O, OH and halogen atoms, which are from separate first-order PBE0 runs in our DFT code.", "thermal_terms": "Ideal gases at 1 bar, of rigid rotors with unscaled harmonic vibrations, each in one conformer. The entropy of modes under about 100 cm⁻¹ is damped by Grimme's formula. All the methods share these terms.", "rates": "Transition-state theory from the free reactants over each saddle, with Eckart's tunnelling. That is in series with their meeting, as hard spheres 5 Å across, and with the products' parting, by detailed balance with such a meeting (or for a single product, with its falling apart at kT/h). They're forward rates, in the limit of high pressure, with any complex in a steady state. An error of 10 kJ/mol changes one eightfold at 300 °C. The shared entropies' error can be tenfold too, and isn't in the spread."}, "known_errors": ["Against measurements on small molecules, ωB97M-V missed three of our five marks. Its reaction enthalpies are off by 7 kJ/mol on average (8%) in 27 cases with no transition metal, which passed, and by 20 (24%) in 14 with one, which missed. Its 16 rates of abstraction are off threefold on average, which passed. Its 12 other rates are off twentyfold, and their changes between like cases by 106%, which missed. The worst are its only two of transition metals: Ti(NMe2)4 with NH3 is ten million times too slow, for no known reason, and Fe(CO)4 with H2, which changes spin, 20,000 times too fast. Its 20 activation energies are off by 7 kJ/mol (42%), which missed. In that order CCSD(T), which lacks that Ti case, is off by 6%, 16%, elevenfold, eightfold and 21%. Four more cases have no calculated rate. Nearly all the rates are of silanes and germanes, and none is of Mo, W, Ru, Rh or Ir, nor of an exchange between centres, a silylation, an addition to an oxo or a transfer of O.", "In 47 random cases with a rate, most of them small, a separate search from other random starts gave one over ten times higher in 1 (2%), by 300,000 times, and over ten times lower in 2.", "DFT refines only the potential's lowest saddle for a stage, unless that fails. "], "molecules": {"Co(CH2CHCH2)(CO)2": {"spin": "singlet", "charges_e": ["Co -0.01"], "dipole_D": 2.02, "symmetry_number": 1}, "Si2H6": {"spin": "singlet", "reacting_bonds": ["Si–Si 2.33 Å, order 0.95"], "charges_e": ["Si +0.20"], "dipole_D": 0.0, "symmetry_number": 6}, "Co(CH2CHCH2)(SiH3)2(CO)2": {"spin": "singlet", "reacting_bonds": ["Co–Si 2.29 Å, order 0.73", "Co–Si 2.27 Å, order 0.71"], "charges_e": ["Co -0.07"], "dipole_D": 2.97, "symmetry_number": 1}}, "the_parted_bond_in_the_product": "Si–Si 2.82 Å, order 0.24", "reaction_enthalpy_at_298_K_kJ_mol": {"ωB97M-V": -67.6, "PW6B95-D3(BJ)": -53.8, "PBE0-D3(BJ)": -61.0, "r²SCAN-D4": -73.8, "range": "20.0 kJ/mol, 31% of their mean size", "signs": "agree"}, "of_which_zero_point_kJ_mol": 14.5, "reaction_entropy_at_298_K_J_mol_K": -184.9, "ωB97M-V_reaction_free_energy_at_1_bar_kJ_mol": {"100 °C": 1.5, "200 °C": 20.0, "300 °C": 38.3, "400 °C": 56.5}, "paths": [{"whole_spin": "singlet", "tries": 176, "path": "The lowest found. A lower one may exist.", "stages": [{"saddle_between": "the reactants' complex and the product, by descents in DFT", "imaginary_mode_cm-1": "184i", "enthalpy_over_the_free_reactants_at_298_K_kJ_mol": {"ωB97M-V": 28.1, "PW6B95-D3(BJ)": 25.7, "PBE0-D3(BJ)": 25.9, "r²SCAN-D4": 22.8, "range": "5.3 kJ/mol, 21% of their mean size", "signs": "agree"}, "of_which_zero_point_kJ_mol": 7.8, "entropy_at_298_K_J_mol_K": -172.3, "parting": ["Si–Si 2.38 Å, order 0.86"], "forming": ["Co–Si 2.72 Å, order 0.20", "Co–Si 2.84 Å, order 0.18"], "charge_on_the_first_reactants_atoms_e": 0.04, "structure_Å": "Co 0.00 0.00 0.00; C -0.54 -1.01 -1.73; H -0.52 -0.20 -2.47; H -0.06 -1.94 -2.03; C -1.56 -1.04 -0.76; H -1.76 -1.99 -0.24; C -2.04 0.16 -0.21; H -2.73 0.12 0.64; H -2.15 1.04 -0.85; C 1.63 0.06 -0.65; O 2.66 0.14 -1.14; C 0.05 1.56 0.83; O 0.05 2.61 1.28; Si 1.09 -2.10 1.34; H 0.96 -3.30 2.21; H 2.43 -1.52 1.63; H 1.04 -2.66 -0.03; Si -0.69 -1.07 2.54; H -1.06 0.34 2.77; H -0.20 -1.55 3.86; H -1.92 -1.84 2.21"}], "lowest_complexes_found": [{"what": "the reactants' complex", "enthalpy_over_the_free_reactants_at_298_K_kJ_mol": {"ωB97M-V": -33.2, "PW6B95-D3(BJ)": -24.1, "PBE0-D3(BJ)": -36.2, "r²SCAN-D4": -48.9, "range": "24.8 kJ/mol, 70% of their mean size", "signs": "agree"}, "entropy_at_298_K_J_mol_K": -168.7, "parting": ["Si–Si 2.33 Å, order 0.92"], "forming": ["Co–Si 2.30 Å, order 0.65", "Co–Si 3.72 Å, order 0.05"], "other_bonds_between_the_two": ["Co–H 1.51 Å, order 0.50"], "charge_on_the_first_reactants_atoms_e": 0.09}]}], "rates": {"°C": [100, 200, 300, 400], "log10_rate_constant_cm3_per_molecule_and_s": {"ωB97M-V": [-19.4, -18.4, -17.7, -17.2], "PW6B95-D3(BJ)": [-19.0, -18.1, -17.5, -17.0], "PBE0-D3(BJ)": [-19.1, -18.1, -17.5, -17.1], "r²SCAN-D4": [-18.6, -17.8, -17.2, -16.8], "range": [0.8, 0.6, 0.5, 0.4]}, "ωB97M-V_log10_chance_per_collision": [-9.9, -9.0, -8.3, -7.9], "ωB97M-V_limited_at_300_°C_by": "a saddle", "ωB97M-V_tunnelling_factor_at_the_highest_saddle": [1.0, 1.0, 1.0, 1.0]}, "doubts": ["A single product has to lose its energy in collisions, so at a reactor's low pressure the rate can be far lower, or the product may fall apart in another way."], "notes_on_the_results": {"doubts": ["In the product the parted bond is only 0.49 Å longer than it was, so some of it remains, as a bridge or as in a σ complex."]}, "run_times": ["search over shapes, conformers and spins, with the learned potential OrbMol-v2, 3 runs (8 to 21 atoms): 16 to 124 s each on 4 vCPUs (AMD EPYC, Intel Xeon).", "ωB97X-D3(BJ) relaxations and vibrations, and single points in four functionals, in PySCF (13 atoms): 1,079 s on 8 vCPUs (AMD EPYC).", "ωB97X-D3(BJ) relaxations and vibrations, and single points in four functionals, in PySCF (8 atoms): 60 s on 4 vCPUs (AMD EPYC).", "ωB97X-D3(BJ) relaxations and vibrations, and single points in four functionals, in PySCF (21 atoms): 2,858 s on 16 vCPUs (Intel Xeon).", "search for a reaction's path, with the learned potential OrbMol-v2, 2 runs (21 atoms): 816 to 885 s each on 16 vCPUs (AMD EPYC).", "ωB97X-D3(BJ) saddle search and vibrations, and single points in four functionals, in PySCF (21 atoms): 3,389 s on 16 vCPUs (AMD EPYC).", "ωB97X-D3(BJ) relaxation of a complex, its vibrations, and single points in four functionals, in PySCF (21 atoms): 3,511 s on 16 vCPUs (AMD EPYC)."]}